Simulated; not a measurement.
{"formula": "Sr2Cu5Zn5", "space_group": "Pmmm", "property": "Bader charges", "method": {"name": "r²SCAN, with Bader's analysis of the density", "program": "our DFT code", "known_error": "In our tests on over 100 crystals, our DFT code's and VASP's mean charges of an element differed by 0.01 e in the median, and by about 0.3 e at most, in perchlorates, where our DFT code's match a calculation with all the electrons."}, "notes": ["Sites are numbered by element in the order of the structure's list, and are given only where an element's atoms differ by 0.05 e or more.", "A Bader charge is not an oxidation state: in a salt it's usually smaller, and in an alloy it also counts how the atoms share the space.", "Our own script averages the atoms' charges, and gives any maximum of the density on a bond between two like atoms of a non-metal or metalloid to those atoms.", "Electrons between the atoms, as in an electride, count as an atom's unless the density has a maximum there."], "values": {"mean_charges_e": {"Sr": 1.32, "Cu": -0.36, "Zn": -0.17}, "charges_of_unlike_sites_e": {"Cu1": -0.34, "Cu2": -0.34, "Cu3": -0.4}, "mean_basin_volumes_Å3": {"Sr": 18.2, "Cu": 16.1, "Zn": 17.3}}, "structure": {"cell": {"a": 4.064, "b": 5.391, "c": 9.281}, "sites": [["Sr", "1a", 0, 0, 0], ["Sr", "1g", 0, 0.5, 0.5], ["Cu", "1d", 0.5, 0, 0.5], ["Cu", "2q", 0, 0, 0.3381], ["Cu", "2r", 0, 0.5, 0.1664], ["Zn", "1f", 0.5, 0.5, 0], ["Zn", "4v", 0.5, 0.2474, 0.2544]], "relaxed_in": "r²SCAN", "starting_structure": "a guess, made by putting other elements into a known structure and scaling its cell"}, "ground_state": {"method": "r²SCAN", "program": "our DFT code", "energy_above_hull_meV_per_atom": 24, "magnetic_order": "none"}, "run_times": {"this_property": ["Our DFT code, r²SCAN single point with Bader charges (12 atoms, 432 k-points): 84 s on 4 vCPUs (Intel Xeon)."]}}